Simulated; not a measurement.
{"formula": "Sr2RhIrO6", "space_group": "C2/m", "property": "a calculation that gave no result", "of": {"calculation": "magnetocrystalline anisotropy", "settings": {"functional": "r2SCAN", "self-consistent": false}}, "method": {"name": "magnetocrystalline anisotropy, for the crystal as relaxed in r²SCAN", "program": "dft"}, "notes": ["The remaining notes are on the crystal's structure and ground state.", "Without a U, r²SCAN can turn an insulating oxide or halide with moments into a metal.", "The magnetic orders were compared without spin–orbit coupling, which is strong on Rh and Ir, and can change which is lowest.", "r²SCAN can give a metal moments that are too large, or that the real one lacks, and can choose the wrong order."], "caution": "The crystal's structure or ground state is in some doubt; see the notes after the results.", "structure": {"cell": {"a": 10.175, "b": 3.204, "c": 7.494, "beta": 90.21}, "sites": [["Sr", "4i", 0.2488, 0, 0.2451], ["Rh", "2a", 0, 0, 0], ["Ir", "2c", 0, 0, 0.5], ["O", "4i", 0.0649, 0, 0.7458], ["O", "4i", 0.3788, 0, 0.9543], ["O", "4i", 0.3807, 0, 0.546]], "relaxed_in": "r²SCAN", "starting_structure": "a guess, made by putting other elements into another crystal's structure, and relaxing or resizing it with learned potentials"}, "ground_state": {"method": "r²SCAN", "program": "dft", "energy_above_hull_meV_per_atom": 0, "magnetic_order": "ferromagnetic", "kind_of_order_is_decided_in_this_method": false}, "notes_on_the_results": {"notes": ["The anisotropy is not settled, since the spins' response to spin–orbit coupling could not be solved.", "The remaining notes are on the crystal's structure and ground state.", "The magnetic order is undecided, since the lowest states are too close to rank with confidence.", "Spin–orbit coupling takes the ground state's density of states at the Fermi level from 0.21 to 0.29 per eV per atom."]}, "run_times": {"this_calculation": ["r²SCAN single point with force-theorem magnetic anisotropy, stopped by an error (10 atoms, 324 k-points, spin-polarised): 25 s on 16 vCPUs (AMD EPYC)."]}}